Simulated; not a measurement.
{"series": "Ordered monolayers: R–COOH → RCOO* + ½ H₂; bare RuAl(110); 2.66 molecules per nm²", "what_changes": "the tail", "about": "These values are gathered from the members' own records, and the series may have further members that aren't given here. A pair of members is compared in the methods that have both. The methods disagree on it if two put it in opposite orders, each by more than any stated margin, and it's otherwise too close to tell if one is within that margin. Signs are counted likewise. A percentage is null where the mean size is within the margin. Agreement between methods doesn't show that they're right.", "quantities": [{"quantity": "the energy of the equation, per molecule, in eV", "methods_and_checks": ["Plane-wave PAW DFT in VASP 6.6.1, at 0 K with no vibrations. rev-vdW-DF2 relaxed the structures, and r²SCAN+rVV10, optB88-vdW and BEEF-vdW are single points on those. These calculations missed our marks against measured monolayers, as their changes of work function are off by 69 to 87%, mostly too negative, and their energies are unchecked. A second, harder search of 55 random layers found a packing over 0.1 eV lower for 3 of them, by up to 0.3 eV (16%). It moved their changes of work function, which depend strongly on the packing, by about 0.14 eV (12%) on average, and by up to 1.6 eV."], "members": [{"member": "R = 1H,1H,2H,2H-perfluorohexyl", "rev-vdW-DF2": -1.59, "r²SCAN+rVV10": -1.72, "optB88-vdW": -1.94, "BEEF-vdW": -1.37}, {"member": "R = pentafluorophenyl", "note": "A ring has leant over, and binds the metal through its own carbons, so its values are unlike an upright layer's, which in BEEF-vdW is often the lower.", "rev-vdW-DF2": -1.81, "r²SCAN+rVV10": -2.07, "optB88-vdW": -1.95, "BEEF-vdW": -1.05}, {"member": "R = 1H,1H,2H,2H-perfluorodecyl", "rev-vdW-DF2": -2.02, "r²SCAN+rVV10": -2.22, "optB88-vdW": -2.54, "BEEF-vdW": -1.91}], "agreement": {"margin": 0.1, "all methods": {"on_each_member's_sign": {"agree": 3, "disagree": 0}, "on_each_pair's_order": {"agree": 2, "disagree": 1}}, "r²SCAN+rVV10 against rev-vdW-DF2": {"on_each_member's_sign": {"agree": 3, "disagree": 0}, "on_each_pair's_order": {"agree": 3, "disagree": 0}, "mean_difference": -0.197, "mean_absolute_difference_as_percent_of_the_mean_size": 10.9, "mean_absolute_difference_in_changes_between_members_as_percent_of_their_mean_size": 30.2}, "optB88-vdW against rev-vdW-DF2": {"on_each_member's_sign": {"agree": 3, "disagree": 0}, "on_each_pair's_order": {"agree": 2, "disagree": 0, "too_close_to_tell": 1}, "mean_difference": -0.337, "mean_absolute_difference_as_percent_of_the_mean_size": 18.6, "mean_absolute_difference_in_changes_between_members_as_percent_of_their_mean_size": 88.4}, "BEEF-vdW against rev-vdW-DF2": {"on_each_member's_sign": {"agree": 3, "disagree": 0}, "on_each_pair's_order": {"agree": 2, "disagree": 1}, "mean_difference": 0.363, "mean_absolute_difference_as_percent_of_the_mean_size": 20.1, "mean_absolute_difference_in_changes_between_members_as_percent_of_their_mean_size": 151.2}}}, {"quantity": "the change of work function, in eV", "methods_and_checks": ["Plane-wave PAW DFT in VASP 6.6.1, at 0 K with no vibrations. rev-vdW-DF2 relaxed the structures, and r²SCAN+rVV10, optB88-vdW and BEEF-vdW are single points on those. These calculations missed our marks against measured monolayers, as their changes of work function are off by 69 to 87%, mostly too negative, and their energies are unchecked. A second, harder search of 55 random layers found a packing over 0.1 eV lower for 3 of them, by up to 0.3 eV (16%). It moved their changes of work function, which depend strongly on the packing, by about 0.14 eV (12%) on average, and by up to 1.6 eV."], "members": [{"member": "R = 1H,1H,2H,2H-perfluorohexyl", "rev-vdW-DF2": -0.78, "r²SCAN+rVV10": -0.82, "optB88-vdW": -0.75, "BEEF-vdW": -0.69}, {"member": "R = pentafluorophenyl", "note": "A ring has leant over, and binds the metal through its own carbons, so its values are unlike an upright layer's, which in BEEF-vdW is often the lower.", "rev-vdW-DF2": 0.21, "r²SCAN+rVV10": 0.14, "optB88-vdW": 0.26, "BEEF-vdW": 0.33}, {"member": "R = 1H,1H,2H,2H-perfluorodecyl", "rev-vdW-DF2": -0.51, "r²SCAN+rVV10": -0.51, "optB88-vdW": -0.47, "BEEF-vdW": -0.38}], "agreement": {"margin": 0.3, "all methods": {"on_each_member's_sign": {"agree": 2, "disagree": 0, "too_close_to_tell": 1}, "on_each_pair's_order": {"agree": 2, "disagree": 0, "too_close_to_tell": 1}}, "r²SCAN+rVV10 against rev-vdW-DF2": {"on_each_member's_sign": {"agree": 2, "disagree": 0, "too_close_to_tell": 1}, "on_each_pair's_order": {"agree": 2, "disagree": 0, "too_close_to_tell": 1}, "mean_difference": -0.0367, "mean_absolute_difference_as_percent_of_the_mean_size": 7.3, "mean_absolute_difference_in_changes_between_members_as_percent_of_their_mean_size": 7.1}, "optB88-vdW against rev-vdW-DF2": {"on_each_member's_sign": {"agree": 2, "disagree": 0, "too_close_to_tell": 1}, "on_each_pair's_order": {"agree": 2, "disagree": 0, "too_close_to_tell": 1}, "mean_difference": 0.04, "mean_absolute_difference_as_percent_of_the_mean_size": 8.0, "mean_absolute_difference_in_changes_between_members_as_percent_of_their_mean_size": 2.0}, "BEEF-vdW against rev-vdW-DF2": {"on_each_member's_sign": {"agree": 2, "disagree": 0, "too_close_to_tell": 1}, "on_each_pair's_order": {"agree": 2, "disagree": 0, "too_close_to_tell": 1}, "mean_difference": 0.113, "mean_absolute_difference_as_percent_of_the_mean_size": 22.7, "mean_absolute_difference_in_changes_between_members_as_percent_of_their_mean_size": 4.0}}}]}